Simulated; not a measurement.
{"property": "structure and energy of a dislocation's core", "host": "CdTe", "host_structure": "zinc-blende", "dislocation": "30° Shockley partial", "burgers_vector": "1/6⟨112⟩, 2.68 Å long", "line": "⟨110⟩", "glide_plane": "{111}", "form": "glide set, unreconstructed", "series": "The 30° Shockley partial by host and by form, and the dislocations of CdTe.", "cell": "A periodic cell of 288 atoms, 9.3 Å long along the line, has two straight dislocations of opposite sign, joined by a ribbon of intrinsic stacking fault. Each lies 22 Å from the nearest other, and the cell was strained to cancel its mean stress, except along the line. The two cores are chemically unlike, and can carry opposite charges, which shifts each one's electrostatic potential.", "method": "Plane-wave PAW DFT, at 0 K, with no vibrations or spin–orbit coupling. Every run has a cutoff of 330 eV (the middle of its fade, and below the program's default for many elements), with the DFT code's larger frozen core for Cd and Te, and Gaussian smearing of 0.01 eV. r²SCAN relaxed the structures, at its own lattice. The values in HSE06 and a dielectric-dependent r²SCAN hybrid (13.3% exact exchange, which is 1/ε∞ in r²SCAN) are single points on those. Each supercell's energy follows the DFT code's search for lower electronic states, magnetic ones included. Forces are under 0.005 eV/Å on a 1×1×2 k-mesh that is shifted by a quarter step. The final energies and bands are on Γ-centred meshes, of 1×1×6 in r²SCAN, and 1×1×4 in HSE06 and the dielectric-dependent r²SCAN hybrid.", "search": "Classical potentials, fitted to other crystals of this sort or to this one, relaxed 693 starts from elasticity, some after heating. DFT relaxed 3 of their low or well-known forms. The learned potential PET-MAD then relaxed 320 random leaps from the lowest, and DFT relaxed 2 of its other forms. Only neutral, stoichiometric cells of this period were tried.", "definition": "Energies are for each Å of one dislocation, as the mean of the two. The excess is over the same atoms in the perfect crystal, and depends on this cell. The core's energy is that less the array's anisotropic elastic energy and the fault's, such that a lone dipole of width d along x has 2 E_core + 2 K ln(d/b) + γd. So it depends on the choice of b as the core's radius. The excess volume is the cell's over the crystal's for the same atoms, at the crystal's length along the line. Forms are compared by the core's energy, with r²SCAN's elastic and fault energies in every method.", "known_errors": "This kind of calculation missed its check against measurements. Only 4 of 11 HSE06 level depths were within a factor of 1.5 (median error 61%), and those of partials in CdTe, ZnSe and GaN, which charge each other in these cells, were 680–850% too deep. r²SCAN matched 9 of 11 imaged forms, no better than guessing, missing AlN's edge and GaN's mixed core. Two spacings in CdTe were 1% and 11% too wide. Energies and bond lengths are unchecked. For the lowest forms of 12 partials and Lomer dislocations, a cell with 1.8 times the atoms changed the core's energy by 0.005 eV/Å (2%) on average, and the array's HSE06 gap by 0.05 eV (5%). Split and metallic cores can change several times as much. In 19 random cases, twice as many leaps from another seed found a lower form twice, by up to 0.015 eV/Å (4%), and once missed the first search's, by 0.07 eV/Å (12%). In 58 tests of r²SCAN, PBEsol and RPBE on small cells, these settings gave forces within 0.5% of those at 600 eV with the default cores.", "excess_energy_eV_per_ang": {"r²SCAN": 0.204, "HSE06": 0.208, "dielectric-dependent r²SCAN hybrid": 0.213}, "in_r²SCAN": {"core_energy_eV_per_ang": 0.1, "elastic_energy_eV_per_ang": 0.097, "prefactor_K_eV_per_ang": 0.054, "fault_energy_mJ_per_m2": 9, "excess_volume_ang3_per_ang": 1.4, "crystal": {"lattice_ang": {"a": 6.558}, "stiffness_GPa": {"C11": 52, "C12": 35, "C44": 20}}}, "forms": {"energy_over_r²SCAN's_lowest_form_eV_per_ang": {"Cd core: glide set, unreconstructed; Te core: another bonding, which relaxed from the start 'glide set, with its core atoms paired along the line'": {"r²SCAN": 0.0, "HSE06": 0.0, "dielectric-dependent r²SCAN hybrid": 0.0}, "glide set, unreconstructed": {"r²SCAN": 0.002, "HSE06": 0.002, "dielectric-dependent r²SCAN hybrid": 0.002}, "shuffle set, without the glide set's core column": {"r²SCAN": 0.251, "HSE06": 0.247, "dielectric-dependent r²SCAN hybrid": 0.262}}, "agreement": "No method puts another form more than 0.005 eV/Å below r²SCAN's lowest."}, "Kohn_Sham_levels": {"about": "In eV above the perfect crystal's valence edge, as the potential at the atoms farthest from the cores places it, and at the mesh's k-points. They include the shifts from the array's strain and its fault. Where has_gap is false, bands overlap or are partly filled. bands has up to four filled and four empty ones that reach into the gap (in a magnetic cell each is one spin's), each as its lowest and highest level, its filling, and at its end nearest mid-gap its shares within 2.3 bonds of the Cd core and the Te core (where an even spread gives 0.11).", "r²SCAN": {"crystal's_gap": 1.17, "highest_filled_level": 0.36, "lowest_empty_level": 1.12, "has_gap": true}, "HSE06": {"crystal's_gap": 1.52, "highest_filled_level": 0.39, "lowest_empty_level": 1.46, "has_gap": true, "bands": [[-0.02, 0.12, 1.0, 0.01, 0.48], [-0.02, 0.14, 1.0, 0.02, 0.48], [0.14, 0.31, 1.0, 0.01, 0.67], [0.14, 0.39, 1.0, 0.0, 0.9], [1.46, 2.62, 0.0, 0.07]]}, "dielectric-dependent r²SCAN hybrid": {"crystal's_gap": 1.82, "highest_filled_level": 0.39, "lowest_empty_level": 1.75, "has_gap": true}}, "structure_in_r²SCAN": {"about": "z is along the line, and y normal to {111}. The atoms nearest to a core are given as element, x, y and z in Å from its middle, and Löwdin charge in e (less the cell's mean). Atoms count as bonded within 1.2 times the crystal's bond, and like ones that share no unlike neighbour within 1.22 times their covalent radii's sum and 1.4 bonds (1.5 if both lack a neighbour). A core is named after the element of most of its oddly bonded atoms.", "cell_ang": [[24.88, -22.72, 1.11], [23.42, 22.72, -1.38], [0.0, 0.0, 9.27]], "Cd core": {"period_ang": 4.64, "in_9.27_ang_of_line": {"rings_of_3_4_5_or_7_atoms": {}, "atoms_without_their_four_usual_neighbours": {"Cd bonded to 3 Te": 2}}, "shortest_and_longest_bonds_ang": {"Cd–Te": [2.75, 2.91]}, "least_and_greatest_bond_angle_deg": [93, 125], "least_and_greatest_Voronoi_volume_percent_over_the_crystal's": [-2.0, 15.5], "atoms": ["Cd 0.03 0.14 1.84 1.02", "Cd 0.03 0.14 6.48 1.02", "Te -2.34 -1.12 2.48 -1.08", "Te -2.34 -1.12 7.12 -1.08", "Te 2.39 -1.13 1.19 -1.08", "Te 2.39 -1.13 5.83 -1.08", "Te 0.04 2.89 6.55 -1.09", "Te 0.04 2.89 1.91 -1.09", "Cd -3.72 -0.10 0.15 1.08", "Cd -3.72 -0.10 4.78 1.08", "Cd 3.78 -0.11 8.15 1.08", "Cd 3.78 -0.11 3.52 1.08", "Cd -1.36 3.80 4.24 1.09", "Cd -1.36 3.80 8.88 1.09", "Cd -2.02 -3.99 2.77 1.08", "Cd -2.02 -3.99 7.41 1.08", "Cd 2.13 -4.01 5.53 1.08", "Cd 2.13 -4.01 0.89 1.08", "Cd 2.74 3.75 1.60 1.09", "Cd 2.74 3.75 6.24 1.09", "Te -3.93 2.70 9.10 -1.08", "Te -3.93 2.70 4.47 -1.08", "Te 3.97 2.69 8.54 -1.08", "Te 3.97 2.69 3.90 -1.08", "Te -0.58 -4.83 0.49 -1.07", "Te -0.58 -4.83 5.12 -1.07"]}, "Te core": {"period_ang": 4.64, "in_9.27_ang_of_line": {"rings_of_3_4_5_or_7_atoms": {}, "atoms_without_their_four_usual_neighbours": {"Te bonded to 3 Cd": 2}}, "shortest_and_longest_bonds_ang": {"Cd–Te": [2.76, 3.1]}, "least_and_greatest_bond_angle_deg": [80, 142], "least_and_greatest_Voronoi_volume_percent_over_the_crystal's": [-2.7, 6.2], "electron's_potential_energy_around_it_over_the_far_atoms'_eV": 0.2, "atoms": ["Te 0.82 -0.24 4.26 -1.04", "Te 0.82 -0.24 8.90 -1.04", "Cd -1.21 0.68 1.28 1.07", "Cd -1.22 0.68 5.91 1.07", "Te -2.87 -0.09 8.05 -1.06", "Te -2.87 -0.10 3.41 -1.06", "Cd 0.99 -2.89 5.08 1.08", "Cd 0.99 -2.89 0.45 1.08", "Cd 3.37 0.76 4.66 1.08", "Cd 3.37 0.76 0.02 1.08", "Te -1.04 3.58 6.16 -1.08", "Te -1.04 3.58 1.52 -1.08", "Cd -2.95 -2.89 7.74 1.08", "Cd -2.95 -2.89 3.10 1.08", "Te -1.66 -3.91 0.77 -1.09", "Te -1.66 -3.91 5.40 -1.09", "Te 2.30 -3.94 7.36 -1.08", "Te 2.30 -3.94 2.72 -1.08", "Te 3.11 3.59 8.79 -1.08", "Te 3.11 3.59 4.15 -1.08", "Cd 1.67 4.47 6.43 1.08", "Cd 1.67 4.47 1.79 1.08", "Te 4.79 -0.12 6.95 -1.08", "Te 4.79 -0.12 2.31 -1.08", "Cd -2.40 4.51 8.46 1.08", "Cd -2.40 4.51 3.82 1.08"]}}, "run_times": ["r²SCAN relaxations of a clean dipole's atoms and cell, in the DFT code, 3 runs (288 atoms): 46 to 53 s each on one H200.", "r²SCAN single point of a clean dipole, with a search for lower electronic states, in the DFT code (288 atoms): 32 s on one H200.", "HSE06 single point of a clean dipole, with a search for lower electronic states, in the DFT code (288 atoms): 62 s on one H200.", "dielectric-dependent r²SCAN hybrid single point of a clean dipole, with a search for lower electronic states, in the DFT code (288 atoms): 97 s on one H100.", "r²SCAN relaxations of the stacking fault alone, in the DFT code (12 atoms): 105 s on 8 vCPUs (AMD EPYC).", "a search for other forms of the cores, with the learned potential PET-MAD, 2 runs (288 atoms): 538 to 735 s each on 16 vCPUs (AMD EPYC).", "r²SCAN single point of the perfect supercell, with a search for lower electronic states, in the DFT code (288 atoms): 30 s on one H200.", "HSE06 single point of the perfect supercell, with a search for lower electronic states, in the DFT code (288 atoms): 41 s on one H200.", "dielectric-dependent r²SCAN hybrid single point of the perfect supercell, with a search for lower electronic states, in the DFT code (288 atoms): 60 s on one H200."]}